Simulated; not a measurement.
{"series": "Adsorption of SiHCl3 on α-Al₂O₃(0001)", "what_changes": "how the surface is ended", "about": "These values are gathered from the members' own records, and the series may have further members that aren't given here. A pair of members is compared in the methods that have both. The methods disagree on it if two put it in opposite orders, each by more than any stated margin, and it's otherwise too close to tell if one is within that margin. Signs are counted likewise. A percentage is null where the mean size is within the margin. Agreement between methods doesn't show that they're right.", "quantities": [{"quantity": "adsorption energy, in eV", "methods_and_checks": ["Plane-wave PAW DFT, with one adsorbate in a periodic slab's cell. A learned potential proposed the poses, r²SCAN+rVV10 relaxed the best, and the other functionals took its lowest structure, which they relaxed again on metals and left as it was elsewhere, so another form may be lower in them. Each value is for the lowest structure found in which the adsorbate stays whole, counted from the clean slab and the free adsorbate, and is negative for binding. A member that reacted in every start, or in effect in its lowest structure, is missing. Reactions weren't searched for and no barrier was calculated, so a member with no remark on a lower product may be only metastable too. Members can also differ in their cell, as each one's coverage shows, and unlike surfaces in their slab's thickness and in how fully they're ended."], "members": [{"member": "bare α-Al₂O₃(0001)", "note": "0.7 per nm²; Si bonded to the surface's O at 1.67 Å, with 1 Al–O bond of the slab opened; the search also met a lower product of a reaction, at -2.11 eV in r²SCAN+rVV10; its class is unchecked against measurements", "r²SCAN+rVV10": -1.39, "rev-vdW-DF2": -1.23, "RPBE-D3": -1.25, "HSE06-D3": -1.55, "ωB97M-V": -1.33}, {"member": "fluorinated α-Al₂O₃(0001), with 15.3 bridging F per nm²", "note": "0.7 per nm²; no bond to the surface; its class is unchecked against measurements", "r²SCAN+rVV10": -0.32, "rev-vdW-DF2": -0.28, "RPBE-D3": -0.32, "HSE06-D3": -0.43, "ωB97M-V": -0.35}, {"member": "hydroxylated α-Al₂O₃(0001), with 15.3 bridging OH per nm²", "note": "0.7 per nm²; hydrogen-bonded; its class is unchecked against measurements", "r²SCAN+rVV10": -0.48, "rev-vdW-DF2": -0.43, "RPBE-D3": -0.52, "HSE06-D3": -0.6, "ωB97M-V": -0.52}], "agreement": {"margin": 0.05, "all methods": {"on_each_member's_sign": {"agree": 3, "disagree": 0}, "on_each_pair's_order": {"agree": 3, "disagree": 0}}, "rev-vdW-DF2 against r²SCAN+rVV10": {"on_each_member's_sign": {"agree": 3, "disagree": 0}, "on_each_pair's_order": {"agree": 3, "disagree": 0}, "mean_difference": 0.0833, "mean_absolute_difference_as_percent_of_the_mean_size": 11.4, "mean_absolute_difference_in_changes_between_members_as_percent_of_their_mean_size": 11.2}, "RPBE-D3 against r²SCAN+rVV10": {"on_each_member's_sign": {"agree": 3, "disagree": 0}, "on_each_pair's_order": {"agree": 3, "disagree": 0}, "mean_difference": 0.0333, "mean_absolute_difference_as_percent_of_the_mean_size": 8.2, "mean_absolute_difference_in_changes_between_members_as_percent_of_their_mean_size": 16.8}, "HSE06-D3 against r²SCAN+rVV10": {"on_each_member's_sign": {"agree": 3, "disagree": 0}, "on_each_pair's_order": {"agree": 3, "disagree": 0}, "mean_difference": -0.13, "mean_absolute_difference_as_percent_of_the_mean_size": 17.8, "mean_absolute_difference_in_changes_between_members_as_percent_of_their_mean_size": 4.7}, "ωB97M-V against r²SCAN+rVV10": {"on_each_member's_sign": {"agree": 3, "disagree": 0}, "on_each_pair's_order": {"agree": 3, "disagree": 0}, "mean_difference": -0.00333, "mean_absolute_difference_as_percent_of_the_mean_size": 5.9, "mean_absolute_difference_in_changes_between_members_as_percent_of_their_mean_size": 9.3}}}]}